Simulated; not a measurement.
{"step": "cyclo[CH2CH2CH2CH2CH2CH]* → cyclo[CH2CH2CH2CH2CHCH]* + H*", "face": "Mo(321)", "method": "r²SCAN+rVV10 single points in two plane-wave PAW programs, our DFT code and VASP 6.6.1 (at 600 eV, mostly on its GW or hard potentials, with real-space projectors and from a rough start in RPBE), on a saddle and the minima on its two sides, as rev-vdW-DF2 made them from a learned potential's path. They share the slab of 66 atoms, the k-mesh and the smearing. Both values are without spin, so that they can be compared. rev-vdW-DF2 found no moment at the saddle, though r²SCAN may have a lower, magnetic state. The minima needn't be the lowest states of the reactants and products, and a star marks what is adsorbed. This tests the programs, and says nothing of the functional's own error.", "bonded": {"before": "C to 2 Mo; C to 1 Mo; H to 1 Mo", "top": "C to 2 Mo; C to 1 Mo; H to 1 Mo", "after": "C to 2 Mo; H to 1 Mo; C to 1 Mo; H to 2 Mo"}, "top_above_the_minimum_before_it_eV": {"our DFT code": 0.125, "VASP": 0.123, "difference": "0.002 eV, 1.6% of their mean size"}, "top_above_the_minimum_after_it_eV": {"our DFT code": 0.235, "VASP": 0.237, "difference": "0.002 eV, 0.8% of their mean size"}, "run_times": ["r²SCAN+rVV10 single point on a slab in our DFT code, with a search for lower electronic states, 3 runs (83 atoms): 135 to 549 s each on 16 vCPUs (AMD EPYC, Intel Xeon)."]}